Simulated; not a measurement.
{"subject": "Segregation of B to the Σ13 (431)[-111] symmetric tilt boundary of Mo (bcc)", "series": ["Guests at the Σ13 (431)[-111] symmetric tilt boundary of Mo (bcc), in which the guest changes", "B at the grain boundaries of Mo (bcc), in which the boundary changes", "B at the Σ13 (431)[-111] symmetric tilt boundary of bcc metals, in which the host changes"], "method": "Plane-wave PAW r²SCAN, at a cutoff of 450 eV, with no spin–orbit coupling, zero-point energy or entropy. The periodic cell has 160 sites and one guest for every 1.01 nm² of the boundary, 10.3 Å from its images. Its size is fixed, and its second boundary, whose atoms are held, is 12.6 Å away. The learned potential PET-MAD proposed forms at the boundary from 60 starts. r²SCAN relaxed 6 of those forms, mostly the likeliest to be lowest. The perfect crystal, in a cell of 128 sites, was searched likewise. The starts had the guest both on sites and in holes, and an atom that it replaces goes to the perfect crystal. A guest beside a vacancy wasn't tried, and a large one may lie lower there. Relaxations ran to 0.015 eV/Å, looser than the program's default, on 4 k-points with a Gaussian smearing of 0.25 eV. Each energy is a single point on 24 k-points, at a smearing of 0.15 eV, with a search for lower electronic states, extrapolated to no smearing. In those the program solves a few k-points and interpolates to the rest, which isn't its default, and the search's trials take a coarser mesh. The other cells' meshes are about as dense. The other methods are such single points on r²SCAN's lowest structures, scaled to their own volume of Mo: PBEsol (300 eV, lengths × 0.9932) and RPBE (300 eV, lengths × 1.008). Neighbours are an element's atoms up to 1.25 times as far as its nearest. A segregation energy is a form's energy less that of the guest's lowest form in the perfect crystal, so a negative one means that the boundary binds it. Whether the guest would dissolve or precipitate isn't tested.", "known_errors": "In our tests on 14 cases in metals, twice the area moved the lowest segregation energy by 0.04 eV on average (6% of the mean size, and at most 0.20 eV), and the change in the work of separation by 0.05 eV on average (5% of the mean size, and at most 0.39 eV). Harder searches on other potentials found a form over 0.05 eV lower, in the bulk or at the boundary, in none of 40 random cases, and on the faces in 1 of 40.", "lab_check": "This sort missed its lab check, of segregation energies in metals. Differences between guests' enthalpies in one metal were off by 0.43 eV, or 139% of their measured size. The median of three of our higher-energy boundaries stood for a polycrystal. Ours is the lowest site's energy at 0 K, while a measurement is made hot, and averages over many sites.", "clean_boundary": {"method": "r²SCAN", "crystal": "bcc", "sigma": 13, "disorientation_deg": 27.8, "energy_J_m2": 1.931, "excess_volume_A": 0.25, "work_of_separation_J_m2": 4.53, "roomiest_hole_radius_A": 2.06, "roomiest_hole_radius_in_the_bulk_A": 1.76, "repeat_in_coincidence_cells": 1, "found_by": "A search of 2,399 trials on interatomic potentials, ranked by the learned PET-MAD, varied the grains' slide, the boundary's number of atoms and its repeat, at the crystal's composition. r²SCAN relaxed the lowest candidates, and this is the lowest of those that ended soundly, or the simplest that ties with it."}, "in_the_perfect_crystal": [{"form": "interstitial", "r²SCAN": {"nearest_site_of_the_clean_cell_A": 1.58, "guest_to_neighbours_A": {"Mo": [1.98, 1.98, 2.2, 2.2, 2.21, 2.21]}, "guest_Voronoi_volume_A3": 9.6, "largest_move_of_the_host_A": 0.41, "guest_Bader_charge_e": -1.09}}, {"form": "in place of Mo", "r²SCAN": {"site_without_the_guest": {"neighbours": "14 Mo at a mean 2.91 Å", "Voronoi_volume_A3": 15.6}, "guest_off_that_site_A": 0.5, "guest_to_neighbours_A": {"Mo": [2.45, 2.45, 2.45, 2.46, 2.62, 3.02, 3.02, 3.03, 3.03]}, "guest_Voronoi_volume_A3": 14.9, "largest_move_of_the_host_A": 0.05, "guest_Bader_charge_e": -0.77, "above_the_lowest_eV": 0.35}}], "at_the_boundary": [{"form": "interstitial, 0.6 Å from the plane", "such_places_per_nm2": 7.9, "r²SCAN": {"nearest_site_of_the_clean_cell_A": 1.94, "guest_to_neighbours_A": {"Mo": [2.18, 2.23, 2.28, 2.34, 2.34, 2.38, 2.42]}, "guest_Voronoi_volume_A3": 11.5, "largest_move_of_the_host_A": 0.27, "guest_Bader_charge_e": -1.01, "segregation_energy_eV": -2.6}}, {"form": "interstitial, 1.3 Å from the plane", "such_places_per_nm2": 7.9, "r²SCAN": {"nearest_site_of_the_clean_cell_A": 1.5, "guest_to_neighbours_A": {"Mo": [2.11, 2.14, 2.19, 2.19, 2.22, 2.24]}, "guest_Voronoi_volume_A3": 10.7, "largest_move_of_the_host_A": 0.75, "guest_Bader_charge_e": -1.07, "segregation_energy_eV": -1.97}}, {"form": "interstitial, 1.8 Å from the plane", "such_places_per_nm2": 7.9, "r²SCAN": {"nearest_site_of_the_clean_cell_A": 1.26, "guest_to_neighbours_A": {"Mo": [2.1, 2.16, 2.19, 2.2, 2.25, 2.27]}, "guest_Voronoi_volume_A3": 11.1, "largest_move_of_the_host_A": 0.93, "guest_Bader_charge_e": -1.05, "segregation_energy_eV": -1.62}}, {"form": "interstitial, 2.0 Å from the plane", "such_places_per_nm2": 7.9, "r²SCAN": {"nearest_site_of_the_clean_cell_A": 1.42, "guest_to_neighbours_A": {"Mo": [2.06, 2.09, 2.22, 2.25, 2.25, 2.26]}, "guest_Voronoi_volume_A3": 10.6, "largest_move_of_the_host_A": 0.7, "guest_Bader_charge_e": -1.05, "segregation_energy_eV": -1.58}}, {"form": "in place of Mo, 2.3 Å from the plane", "such_places_per_nm2": 7.9, "r²SCAN": {"site_without_the_guest": {"neighbours": "9 Mo at a mean 2.78 Å", "Voronoi_volume_A3": 16.4}, "guest_off_that_site_A": 0.61, "guest_to_neighbours_A": {"Mo": [2.25, 2.28, 2.37, 2.37, 2.44, 2.58]}, "guest_Voronoi_volume_A3": 13.0, "largest_move_of_the_host_A": 0.75, "guest_Bader_charge_e": -0.98, "segregation_energy_eV": -1.25}}], "lowest_form": {"segregation_energy_eV": {"r²SCAN": -2.6, "PBEsol": -2.59, "RPBE": -2.35}, "agreement": "The methods agree on the sign. In r²SCAN, PBEsol and RPBE the boundary binds the guest. They span 0.25 eV, or 10% of the largest."}, "cohesion": {"method": "The cell is parted at the weakest cut that was found for the clean boundary (others may be as weak) by 13 Å of vacuum, with a dipole correction, and relaxed. The change in the work of separation is the guest's energy on the faces less that in its lowest form at the boundary (Rice and Wang's measure), so a positive one strengthens it and a negative one embrittles it. This is ideal brittle parting, with no plasticity, and it matters only as far as the guest gathers there. r²SCAN relaxed 3 of the potential's forms on the faces.", "lab_check": "This sort passed its lab check, of the sign of a guest's effect on cohesion in metals. Most of those measurements are loose, and the size of the change is unchecked.", "with_the_guest_in_its_lowest_form_on_or_just_under_either_face": {"form": "in place of Mo, 0.5 Å beneath the outermost plane of a face, though open to the vacuum", "r²SCAN": {"site_without_the_guest": {"neighbours": "8 Mo at a mean 2.80 Å"}, "guest_off_that_site_A": 0.67, "guest_to_neighbours_A": {"Mo": [2.25, 2.27, 2.29, 2.3, 2.38]}, "largest_move_of_the_host_A": 0.1, "guest_Bader_charge_e": -0.92, "change_in_work_function_eV": -0.05, "segregation_energy_eV": -2.28}, "change_in_work_of_separation_eV_per_guest": {"r²SCAN": 0.32, "PBEsol": 0.37, "RPBE": 0.34}, "at_this_coverage": {"r²SCAN": {"J_m2": 0.05, "percent_of_the_clean_work": 1.1}}, "agreement": "The methods agree on the sign. In r²SCAN, PBEsol and RPBE it raises the work of separation of the boundary. They span 0.05 eV, or 14% of the largest."}, "with_the_guest_left_where_that_cut_finds_it": {"form": "added, in the outermost plane of a face", "r²SCAN": {"guest_to_neighbours_A": {"Mo": [2.14, 2.28, 2.3, 2.33]}, "largest_move_of_the_host_A": 0.16, "guest_Bader_charge_e": -0.82, "change_in_work_function_eV": 0.1, "segregation_energy_eV": -2.02}, "change_in_work_of_separation_eV_per_guest": {"r²SCAN": 0.58, "PBEsol": 0.64, "RPBE": 0.59}, "at_this_coverage": {"r²SCAN": {"J_m2": 0.09, "percent_of_the_clean_work": 2.0}}, "agreement": "The methods agree on the sign. In r²SCAN, PBEsol and RPBE it raises the work of this parting, which isn't the easiest. They span 0.06 eV, or 9% of the largest."}}, "structure": {"about": "The lowest form at the boundary, relaxed in r²SCAN, in Å, from the guest outwards. The boundary is normal to z.", "cell": [[10.915, 0.0, 0.0], [-4.548, 9.276, 0.0], [0.0, 0.0, 25.211]], "atoms": "B 0.00 0.00 0.00; Mo -1.30 -0.49 -1.68; Mo 0.11 1.84 1.26; Mo 1.21 -0.68 1.81; Mo 0.33 -2.32 0.00; Mo 1.57 -0.48 -1.67; Mo -1.57 -0.65 1.67; Mo 0.71 1.98 -1.19; Mo -1.99 2.10 -1.19; Mo -2.67 1.76 1.16; Mo -2.43 -2.44 0.01; Mo 2.85 1.74 1.17; Mo -0.28 1.28 -3.57; Mo -0.72 1.07 3.61; Mo -0.39 -3.06 -2.31; Mo 3.08 -2.41 0.02; Mo -0.67 -3.23 2.32; Mo 3.46 2.12 -1.20; Mo 2.03 1.09 3.60; Mo -3.98 -0.41 -1.56; Mo 3.88 -0.69 1.74; Mo 0.59 -1.19 -4.11; Mo -0.70 4.32 0.24; Mo 0.20 -1.44 4.17; Mo 2.34 -3.06 -2.31; Mo 2.05 -3.25 2.32; Mo 2.45 1.29 -3.56; Mo 4.24 -0.41 -1.56; Mo -4.31 -0.69 1.73; Mo 1.10 3.62 2.90; Mo 2.01 4.32 0.24; Mo -2.16 -1.20 -4.12; Mo -3.02 1.29 -3.57; Mo -1.66 3.60 2.88; Mo -1.19 3.81 -2.89; Mo -3.13 -3.05 -2.32; Mo 1.51 3.82 -2.89; Mo -3.44 1.07 3.57; Mo -2.52 -1.44 4.17; Mo -3.39 -3.23 2.34; Mo -4.70 2.14 -1.21; Mo 2.95 -1.44 4.19; Mo 3.33 -1.19 -4.10; Mo -3.44 4.35 0.24; Mo -5.37 1.72 1.14; Mo 4.75 1.07 3.58; Mo 0.18 2.85 5.39; Mo -1.20 0.60 -6.00; Mo -1.22 -3.69 -4.76; Mo 1.12 0.32 6.05; Mo -3.92 3.82 -2.91; Mo 1.52 -3.68 -4.76; Mo 1.54 0.60 -5.99; Mo 0.60 3.10 -5.38; Mo 4.79 -3.24 2.34; Mo -1.61 0.33 6.05; Mo 5.80 -2.42 0.01; Mo 1.12 -3.93 4.78; Mo 5.06 -3.05 -2.30; Mo -4.38 3.59 2.86; Mo -1.60 -3.94 4.78; Mo -4.88 -1.18 -4.08; Mo -2.12 3.10 -5.38; Mo -2.55 2.85 5.38; Mo 2.92 2.85 5.38; Mo -0.30 -1.89 -6.59; Mo -5.74 1.29 -3.56; Mo -0.73 -2.17 6.63; Mo 3.33 3.11 -5.37; Mo 3.85 0.32 6.05; Mo 5.67 -1.44 4.18; Mo -3.93 0.61 -5.99; Mo 2.00 -2.17 6.63; Mo 2.42 -1.89 -6.59; Mo 3.85 -3.94 4.78; Mo 4.24 -3.68 -4.76; Mo 4.26 0.60 -5.99; Mo -4.34 0.33 6.04; Mo -3.04 -1.88 -6.58; Mo -6.14 4.34 0.25; Mo -3.46 -2.16 6.63; Mo -4.86 3.11 -5.38; Mo -5.27 2.85 5.37; Mo -0.72 2.10 7.85; Mo -0.31 2.41 -7.84; Mo -6.67 3.82 -2.91; Mo 2.01 2.10 7.85; Mo 4.73 -2.16 6.64; Mo -7.09 3.59 2.86; Mo 0.61 -0.09 -8.44; Mo 0.63 -4.39 -7.24; Mo 2.42 2.41 -7.84; Mo 0.21 -0.42 8.55; Mo 5.15 -1.89 -6.58; Mo 1.10 4.61 7.24; Mo -2.12 -0.09 -8.44; Mo -2.11 -4.39 -7.24; Mo -1.63 4.61 7.24; Mo -3.04 2.41 -7.84; Mo -3.45 2.10 7.85; Mo -2.52 -0.42 8.55; Mo 6.59 -3.94 4.78; Mo 2.94 -0.42 8.55; Mo 3.34 -0.09 -8.44; Mo 3.35 -4.39 -7.24; Mo 6.96 -3.69 -4.76; Mo -1.20 -2.59 -9.05; Mo 1.54 -2.59 -9.05; Mo 1.06 -2.88 9.07; Mo -4.36 4.61 7.24; Mo -1.66 -2.88 9.06; Mo -4.84 -0.09 -8.44; Mo -5.77 2.41 -7.84; Mo -5.25 -0.42 8.55; Mo -3.92 -2.59 -9.05; Mo -6.18 2.10 7.85; Mo 3.79 -2.88 9.07; Mo 4.26 -2.59 -9.05; Mo 0.16 3.84 9.68; Mo 6.08 -4.39 -7.24; Mo 1.19 1.43 10.29; Mo -1.23 1.73 -10.27; Mo -1.54 1.43 10.29; Mo 1.50 1.73 -10.27; Mo 0.64 4.19 -9.76; Mo -2.57 3.84 9.68; Mo 2.89 3.84 9.68; Mo -2.09 4.19 -9.76; Mo -0.30 -0.81 -10.88; Mo 3.91 1.43 10.29; Mo -7.09 4.61 7.24; Mo -3.96 1.73 -10.27; Mo 3.37 4.19 -9.76; Mo 2.43 -0.81 -10.88; Mo -0.73 -1.20 11.11; Mo -4.27 1.43 10.29; Mo 4.23 1.73 -10.27; Mo -3.03 -0.81 -10.88; Mo 2.00 -1.20 11.11; Mo 6.52 -2.88 9.07; Mo -4.82 4.19 -9.76; Mo -5.30 3.84 9.68; Mo -3.45 -1.20 11.11; Mo 0.73 -3.21 -11.49; Mo 0.04 -3.74 11.39; Mo 5.16 -0.81 -10.88; Mo -2.00 -3.21 -11.49; Mo 4.73 -1.20 11.11; Mo -2.69 -3.74 11.39; Mo 2.77 -3.74 11.39; Mo 3.46 -3.21 -11.49; Mo 0.50 0.89 -12.59; Mo -0.27 3.44 -12.31; Mo -2.23 0.89 -12.59; Mo 2.46 3.44 -12.31; Mo 3.22 0.89 -12.59; Mo -3.00 3.44 -12.31; Mo 5.50 -3.74 11.39; Mo 6.19 -3.21 -11.49; Mo -4.96 0.89 -12.59; Mo -5.73 3.44 -12.31"}, "run_times": ["relaxations with the learned potential PET-MAD, which propose the guest's sites, 3 runs (128 to 160 atoms): 59 to 291 s each on 16 vCPUs (AMD EPYC).", "r²SCAN relaxation, 15 runs (128 to 161 atoms): 170 to 1,894 s each on 8 vCPUs (AMD EPYC, Intel Xeon).", "r²SCAN single point, with a search for lower electronic states, in the DFT code, 2 runs (128 to 160 atoms): 340 to 1,703 s each on 16 vCPUs (AMD EPYC).", "r²SCAN single point, with a search for lower electronic states, in the DFT code (129 atoms): 31 s on one H100.", "r²SCAN single point, with a search for lower electronic states, in the DFT code, 9 runs (128 to 161 atoms): 36 to 92 s each on one H200.", "PBEsol stresses of the perfect crystal, for its lattice, in the DFT code (1 atoms): 5 s on 16 vCPUs (AMD EPYC).", "PBEsol single point, with a search for lower electronic states, in the DFT code, 6 runs (129 to 161 atoms): 20 to 32 s each on one H200.", "PBEsol single point, with a search for lower electronic states, in the DFT code (128 atoms): 144 s on 16 vCPUs (AMD EPYC).", "RPBE stresses of the perfect crystal, for its lattice, in the DFT code (1 atoms): 4 s on 16 vCPUs (AMD EPYC).", "RPBE single point, with a search for lower electronic states, in the DFT code (129 atoms): 24 s on one H100.", "RPBE single point, with a search for lower electronic states, in the DFT code (128 atoms): 100 s on 16 vCPUs (AMD EPYC).", "RPBE single point, with a search for lower electronic states, in the DFT code, 5 runs (160 to 161 atoms): 21 to 36 s each on one H200.", "r²SCAN relaxation, 2 runs (159 to 160 atoms): 354 to 1,337 s each on 16 vCPUs (AMD EPYC, Intel Xeon).", "r²SCAN relaxation, 4 runs (160 to 161 atoms): 16 to 21 s each on one H200."]}